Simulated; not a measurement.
{"series": "On bare amorphous Al₂O₃, one Al atom takes 3 Cl and then one NH₃ after another", "what_changes": "their number", "about": "These values are gathered from the members' own records, and the series may have further members that aren't given here. A pair of members is compared in the methods that have both. The methods disagree on it if two put it in opposite orders, each by more than any stated margin, and it's otherwise too close to tell if one is within that margin. Signs are counted likewise. A percentage is null where the mean size is within the margin. Agreement between methods doesn't show that they're right.", "quantities": [{"quantity": "the energy to take up the last ligand, in eV", "methods_and_checks": ["A model of a step in thermal atomic layer etching. Materials and reagents are varied systematically, so this pair needn't be a known or workable etch. Each value is the energy of its equation's right side less the left, so a large positive one is a very unfavourable step. What isn't in square brackets is a gas. Each gas is the one written molecule, though some would condense or form dimers, as those of Al and Ga do strongly. Plane-wave PAW DFT, with no zero-point terms. Learned potentials proposed the structures, r²SCAN+rVV10 converged them, and any other method is a single point on those. RPBE has no dispersion term, so can put a state that dispersion binds, as it does a large adsorbed molecule, far too high. This sort of step hasn't been checked against measurements on surfaces. With two or more ligands on the atom, one search alone can miss a far lower form. "], "members": [{"member": "1", "note": "[Al with 3 Cl, 3 H] + NH₃ → [Al with 3 Cl and 1 NH₃, 3 H]. With 3 Cl, 1 proton lies under the surface, and no way there was calculated. So that state's energy isn't that of binding on top. With 3 Cl, 1 of the surface's own O has changed site. That state's energy includes this, on which the methods can differ much. With 3 Cl, the Al atom has moved 2.4 Å from its site. With 3 Cl and 1 NH₃, 1 proton lies under the surface, and no way there was calculated. So that state's energy isn't that of binding on top. With 3 Cl and 1 NH₃, 1 of the surface's own O has changed site. That state's energy includes this, on which the methods can differ much. With 3 Cl and 1 NH₃, the Al atom has moved 2.4 Å from its site, and is already partly removed. By a learned potential, the surface with 3 Cl on its Al atom and 3 H on its O atoms is metastable by about 0.7 eV. Its own record lists a doubt.", "r²SCAN+rVV10": -1.11, "HSE06-D3(BJ)": -1.05, "rev-vdW-DF2": -1.01, "ωB97M-V": -1.1}, {"member": "2", "note": "[Al with 3 Cl and 1 NH₃, 3 H] + NH₃ → [Al with 3 Cl and 2 NH₃, 3 H]. With 3 Cl and 1 NH₃, 1 proton lies under the surface, and no way there was calculated. So that state's energy isn't that of binding on top. With 3 Cl and 1 NH₃, 1 of the surface's own O has changed site. That state's energy includes this, on which the methods can differ much. With 3 Cl and 1 NH₃, the Al atom has moved 2.4 Å from its site, and is already partly removed. With 3 Cl and 2 NH₃, 1 of the surface's own O has changed site. That state's energy includes this, on which the methods can differ much. With 3 Cl and 2 NH₃, the Al atom has moved 3.4 Å from its site, and is already partly removed. By a learned potential, the surface with 3 Cl and 1 NH₃ on its Al atom and 3 H on its O atoms is metastable by about 0.3 eV. Its own record lists a doubt.", "r²SCAN+rVV10": -0.81, "HSE06-D3(BJ)": -0.81, "rev-vdW-DF2": -0.85, "ωB97M-V": -0.72}]}, {"quantity": "the energy for the atom to leave with its ligands, in eV", "methods_and_checks": ["A model of a step in thermal atomic layer etching. Materials and reagents are varied systematically, so this pair needn't be a known or workable etch. Each value is the energy of its equation's right side less the left, so a large positive one is a very unfavourable step. What isn't in square brackets is a gas. Each gas is the one written molecule, though some would condense or form dimers, as those of Al and Ga do strongly. Plane-wave PAW DFT, with no zero-point terms. Learned potentials proposed the structures, r²SCAN+rVV10 converged them, and any other method is a single point on those. RPBE has no dispersion term, so can put a state that dispersion binds, as it does a large adsorbed molecule, far too high. This sort of step hasn't been checked against measurements on surfaces. With two or more ligands on the atom, one search alone can miss a far lower form. "], "members": [{"member": "1", "note": "[Al with 3 Cl and 1 NH₃, 3 H] → [vacancy, 3 H] + AlCl₃(NH₃). With 3 Cl and 1 NH₃, 1 proton lies under the surface, and no way there was calculated. So that state's energy isn't that of binding on top. With 3 Cl and 1 NH₃, 1 of the surface's own O has changed site. That state's energy includes this, on which the methods can differ much. With 3 Cl and 1 NH₃, the Al atom has moved 2.4 Å from its site, and is already partly removed. Around the vacancy, 1 of the surface's own O has changed site. That state's energy includes this, on which the methods can differ much. By a learned potential, the surface with 3 Cl and 1 NH₃ on its Al atom and 3 H on its O atoms is metastable by about 0.3 eV. Its own record lists a doubt.", "r²SCAN+rVV10": 2.66, "HSE06-D3(BJ)": 2.72, "rev-vdW-DF2": 2.39, "ωB97M-V": 2.79}, {"member": "2", "note": "[Al with 3 Cl and 2 NH₃, 3 H] → [vacancy, 3 H] + AlCl₃(NH₃)₂. With 3 Cl and 2 NH₃, 1 of the surface's own O has changed site. That state's energy includes this, on which the methods can differ much. With 3 Cl and 2 NH₃, the Al atom has moved 3.4 Å from its site, and is already partly removed. Around the vacancy, 1 of the surface's own O has changed site. That state's energy includes this, on which the methods can differ much. Its own record lists a doubt.", "r²SCAN+rVV10": 2.49, "HSE06-D3(BJ)": 2.58, "rev-vdW-DF2": 2.35, "RPBE": 1.09, "ωB97M-V": 2.55}]}, {"quantity": "the energy of the whole removal from this site, in eV", "methods_and_checks": ["A model of a step in thermal atomic layer etching. Materials and reagents are varied systematically, so this pair needn't be a known or workable etch. Each value is the energy of its equation's right side less the left, so a large positive one is a very unfavourable step. What isn't in square brackets is a gas. Each gas is the one written molecule, though some would condense or form dimers, as those of Al and Ga do strongly. Plane-wave PAW DFT, with no zero-point terms. Learned potentials proposed the structures, r²SCAN+rVV10 converged them, and any other method is a single point on those. RPBE has no dispersion term, so can put a state that dispersion binds, as it does a large adsorbed molecule, far too high. This sort of step hasn't been checked against measurements on surfaces. With two or more ligands on the atom, one search alone can miss a far lower form. "], "members": [{"member": "1", "note": "[surface] + 3 HCl + NH₃ → [vacancy, 3 H] + AlCl₃(NH₃). Around the vacancy, 1 of the surface's own O has changed site. That state's energy includes this, on which the methods can differ much. Its own record lists a doubt.", "r²SCAN+rVV10": -3.83, "HSE06-D3(BJ)": -3.71, "rev-vdW-DF2": -3.47, "RPBE": -3.15, "ωB97M-V": -3.63}, {"member": "2", "note": "[surface] + 3 HCl + 2 NH₃ → [vacancy, 3 H] + AlCl₃(NH₃)₂. Around the vacancy, 1 of the surface's own O has changed site. That state's energy includes this, on which the methods can differ much. Its own record lists a doubt.", "r²SCAN+rVV10": -4.81, "HSE06-D3(BJ)": -4.66, "rev-vdW-DF2": -4.35, "RPBE": -3.74, "ωB97M-V": -4.59}], "agreement": {"margin": 0.03, "all methods but RPBE": {"on_each_member's_sign": {"agree": 2, "disagree": 0}, "on_each_pair's_order": {"agree": 1, "disagree": 0}}, "all methods": {"on_each_member's_sign": {"agree": 2, "disagree": 0}, "on_each_pair's_order": {"agree": 1, "disagree": 0}}, "HSE06-D3(BJ) against r²SCAN+rVV10": {"on_each_member's_sign": {"agree": 2, "disagree": 0}, "on_each_pair's_order": {"agree": 1, "disagree": 0}, "mean_difference": 0.135, "mean_absolute_difference_as_percent_of_the_mean_size": 3.1, "mean_absolute_difference_in_changes_between_members_as_percent_of_their_mean_size": 3.1}, "rev-vdW-DF2 against r²SCAN+rVV10": {"on_each_member's_sign": {"agree": 2, "disagree": 0}, "on_each_pair's_order": {"agree": 1, "disagree": 0}, "mean_difference": 0.41, "mean_absolute_difference_as_percent_of_the_mean_size": 9.5, "mean_absolute_difference_in_changes_between_members_as_percent_of_their_mean_size": 10.2}, "ωB97M-V against r²SCAN+rVV10": {"on_each_member's_sign": {"agree": 2, "disagree": 0}, "on_each_pair's_order": {"agree": 1, "disagree": 0}, "mean_difference": 0.21, "mean_absolute_difference_as_percent_of_the_mean_size": 4.9, "mean_absolute_difference_in_changes_between_members_as_percent_of_their_mean_size": 2.0}, "RPBE against r²SCAN+rVV10": {"on_each_member's_sign": {"agree": 2, "disagree": 0}, "on_each_pair's_order": {"agree": 1, "disagree": 0}, "mean_difference": 0.875, "mean_absolute_difference_as_percent_of_the_mean_size": 20.3, "mean_absolute_difference_in_changes_between_members_as_percent_of_their_mean_size": 39.8}}}]}